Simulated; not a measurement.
{"material": "R-3m Sr₃V₂O₈(01-12) on R-3c LaAlO₃(10-14)", "family": "junctions of semiconductors and insulators", "design": {"substrate": "LaAlO3", "film": "Sr3V2O8", "fit": 1}, "method": "One abrupt interface between two stoichiometric slabs in vacuum, at 0 K, with the film strained to the substrate. Indices are on the axes of each space group's standard setting. Each crystal was relaxed beforehand in r²SCAN+rVV10 in VASP. The learned potential PET-MAD ranked its faces and endings, and with D3 chose the arrangement, and but for magnetic metals and some other magnets set the film's thinning and inner displacements and each slab's far face, which DFT holds as they are. r²SCAN+rVV10 in our DFT code (PAW, 480 eV, dipole correction) relaxed up to 6 Å on each side of the interface, and the same atoms of each slab alone, for up to three pairs of endings. The values are those of the pair with the highest work of separation less the cost of its two cuts, which is the potential's less what the bare slabs gain in DFT. Band edges are those of the unstrained bulk crystals in HSE06, plus any spin–orbit shift from r²SCAN in VASP, lined up by the atoms' potentials in each slab's middle, and followed to the interface along any field there.", "check_against_measurements": {"summary": "The valence offsets were compared with published measurements on 103 pairs, whatever face was measured, and the conduction offsets on 40, many of them derived from measured gaps. They were 0.91 and 0.93 eV off (root mean square). Half of the valence offsets were within 0.38 eV, but 19 missed by over 1 eV, and the worst by 3.9 eV. Sorted afterwards, those with a face that is said to be made neutral by a partly filled plane, or with a warning of a field, did no better than predicting no change, and those with a gap of over 6 eV were about 1.2 eV off. The work and the dipole are unchecked. About a fifth of the library was added after this comparison: most of its magnets, ordered alloys and semimetals, every crystal of over 24 atoms, and those with Pr, Nd or a noble gas.", "properties": {"valence offset": {"bar": "missed, with a mean error in a change of 0.92 eV, against a bar of 0.35 and 1.76 for predicting no change", "least_change_taken_as_resolved": "0.95 eV"}, "conduction offset": {"bar": "missed, with a mean error in a change of 0.70 eV, against a bar of 0.35 and 1.42 for predicting no change", "least_change_taken_as_resolved": "0.95 eV"}}}, "known_limit": "Our DFT code often warns that a k-mesh, which is shifted off Γ, lacks the crystal's symmetry. For 107 bulk crystals with that warning, the HSE06 gaps were within 0.1 eV of VASP's. Its effect on the slabs is untested.", "warnings": ["Nothing tests how far the two crystals would react in time, or whether this interface could be grown. Other faces, endings or oxygen contents can give very different values."], "caution": "Some of these results are doubtful; see the notes after them.", "substrate": {"formula": "LaAlO3", "space_group": "R-3c", "lattice_lengths_A": [5.35, 5.35, 13.066], "face": "(10-14)", "cells_in_the_ending": 1, "outer_planes_before_relaxing": "O₂, La₂Al₂O₂ at 1.4 Å, O₄ at 2.7 Å (the cut goes through a plane of O₄, and leaves it partly filled, with O₂)", "on_the_relaxed_bare_face": "each element's outermost atom lies at a depth of 0.0 Å for O, 0.9 Å for La and 1.1 Å for Al", "hse06_gap_eV": 5.24, "r2scan_rvv10_gap_without_spin_orbit_coupling_eV": 4.34, "spin_orbit_coupling_included": true, "bare_ionisation_energy_eV": 7.46, "bare_electron_affinity_eV": 2.21}, "film": {"formula": "Sr3V2O8", "space_group": "R-3m", "lattice_lengths_A": [5.579, 5.579, 20.135], "face": "(01-12)", "cells_in_the_ending": 1, "outer_planes_before_relaxing": "SrO, O at 0.5 Å, V at 1.2 Å, SrO₂ at 1.9 Å", "on_the_relaxed_bare_face": "each element's outermost atom lies at a depth of 0.0 Å for O, 0.5 Å for Sr and 1.2 Å for V", "note": "The lattice lengths are the unstrained crystal's, and the bare levels the strained film's.", "hse06_gap_eV": 5.23, "r2scan_rvv10_gap_without_spin_orbit_coupling_eV": 4.06, "spin_orbit_coupling_included": true, "bare_ionisation_energy_eV": 7.04, "bare_electron_affinity_eV": 1.8}, "fit": "1 cell of Sr₃V₂O₈(01-12) on 1 of LaAlO₃(10-14), with [2-1-10] along [1-210], in 40.4 Å² and 135 atoms; the film is strained by +1.5% and −4.1% in the plane and +0.9% along its normal", "values": {"valence_offset_eV": -0.71, "conduction_offset_eV": -0.72, "work_of_separation_J_per_m2": 1.49, "shortest_distance_across_A": 2.04, "interface_dipole_eV": -1.13, "alignment": "staggered (type II), with the lower conduction edge in Sr₃V₂O₈ and the higher valence edge in LaAlO₃"}, "standard_errors": {"work_of_separation_J_per_m2": 0.08, "valence_offset_eV": 0.07, "conduction_offset_eV": 0.07, "interface_dipole_eV": 0.03, "shortest_distance_across_A": 0.13}, "definitions": {"valence_offset_eV": "The film's valence edge less the substrate's.", "conduction_offset_eV": "The film's conduction edge less the substrate's.", "work_of_separation_J_per_m2": "The energy to part the interface into two relaxed slabs, with the film still strained.", "shortest_distance_across_A": "The shortest distance between an atom of the substrate and one of the film.", "interface_dipole_eV": "How far joining raises the film's levels against the substrate's, from where a common vacuum level puts them.", "standard_errors": "Rough allowances for tied endings, a field in a slab, charge in r²SCAN's bands or a semimetal's gap on the k-mesh. They aren't statistical, and leave out the method's own error."}, "search": ["the learned potential PET-MAD, with D3's dispersion, relaxed 48 placings of 3 pairs of endings, and has a work of separation of 1.62 J/m² for this one", "LaAlO₃ ends, before relaxing and in one cell of its face, in O₂, La₂Al₂O₂ at 1.4 Å, O₄ at 2.7 Å (the cut goes through a plane of O₄, and leaves it partly filled, with O₂)", "Sr₃V₂O₈ ends, before relaxing and in one cell of its face, in SrO, O at 0.5 Å, V at 1.2 Å, SrO₂ at 1.9 Å"], "other_endings": ["in the same DFT with LaAlO₃ ending in O₂, La₂Al₂O₂ at 1.3 Å, O₄ at 2.6 Å (the cut goes through a plane of O₄, and leaves it partly filled, with O₂), which ranks 0.00 J/m² behind: valence offset −0.59 eV, conduction offset −0.60 eV, dipole −1.10 eV and work of separation 1.32 J/m², with a bare ionisation energy of 7.54 eV for LaAlO₃ and V–O nearest across (its joined cell's furthest atom, of O, moved 2.45 Å; less sure, for a rearranged joined cell and the start of a reaction or of mixing)", "in the same DFT with LaAlO₃ ending in another arrangement of the same planes, which ranks 0.01 J/m² behind: valence offset −0.57 eV, conduction offset −0.58 eV, dipole −1.19 eV and work of separation 1.43 J/m², with a bare ionisation energy of 7.66 eV for LaAlO₃ and V–O nearest across (its joined cell's furthest atom, of O, moved 2.53 Å; less sure, for a rearranged joined cell and the start of a reaction or of mixing)", "another pair of endings ties with the first, in this ranking or in the potential's alone, so its values could have come first"], "bonding": "shortest distance across 2.04 Å (O–Al, the film's atom first); contacts within 1.17 times their covalent radii and 0.7 Å of both atoms' shortest: O–Al 2.5 per nm² at 2.04 Å, Sr–O 7.4 per nm² at 2.40–2.73 Å, O–La 4.9 per nm² at 2.59–2.68 Å", "structure": {"cell_A": [[5.35, 0.0, 0.0], [0.0, 7.558, 0.0], [0.0, 0.0, 56.0]], "symbols": "O O La La Al Al O O O O O O La La Al Al O O O O O O La La Al Al O O O O O O La La Al Al O O O O O O La La Al Al O O O O O O La La Al Al O O O O O O La La Al Al O O O O O Sr O V O O Sr O O V O Sr O O Sr O V O O Sr O O V O Sr O O Sr O V O O Sr O O V O Sr O O Sr O V O O Sr O O V O Sr O O Sr O V O O Sr O O V O Sr O", "substrate_atoms": 70, "positions_from_the_learned_potential_A": [[4.33, 3.74, 7.51], [4.32, 7.54, 7.56], [5.27, 5.64, 8.48], [5.29, 1.87, 8.51], [2.84, 3.74, 8.6], [2.82, 7.55, 8.63], [2.6, 5.64, 8.48], [2.48, 1.87, 8.42], [1.25, 7.49, 9.7], [3.93, 3.67, 10.03], [1.31, 3.79, 9.78], [3.87, 0.05, 10.1], [2.65, 1.88, 11.26], [2.65, 5.63, 11.22], [0.01, 7.54, 11.22], [5.34, 3.75, 11.22], [0.13, 1.86, 11.24], [5.26, 5.65, 11.2], [4.01, 3.67, 12.57], [1.43, 7.44, 12.46], [4.12, 0.06, 12.68], [1.33, 3.85, 12.56], [5.35, 5.65, 13.89], [5.35, 1.87, 13.89], [2.67, 3.76, 13.89], [2.67, 7.54, 13.89], [2.83, 5.65, 13.89], [2.52, 1.87, 13.89], [1.26, 7.43, 15.15], [4.09, 3.65, 15.15], [1.41, 3.87, 15.3], [3.94, 0.09, 15.3], [2.67, 1.88, 16.56], [2.67, 5.65, 16.56], [5.35, 7.54, 16.56], [5.35, 3.76, 16.56], [0.15, 1.88, 16.56], [5.2, 5.65, 16.56], [3.94, 3.66, 17.82], [1.41, 7.44, 17.82], [4.09, 0.1, 17.97], [1.26, 3.87, 17.97], [5.35, 5.66, 19.23], [5.35, 1.88, 19.23], [2.67, 3.77, 19.23], [2.67, 7.55, 19.23], [2.83, 5.66, 19.23], [2.52, 1.88, 19.23], [1.33, 7.47, 20.56], [4.13, 3.65, 20.43], [1.44, 3.86, 20.67], [4.0, 0.11, 20.56], [2.67, 1.87, 21.85], [2.64, 5.71, 21.95], [5.32, 7.52, 21.91], [0.0, 3.81, 21.9], [0.14, 1.88, 21.93], [5.22, 5.67, 21.82], [3.87, 3.72, 23.0], [1.24, 7.44, 23.35], [3.88, 0.07, 23.13], [1.19, 3.9, 23.44], [5.28, 5.68, 24.89], [0.0, 1.83, 24.44], [2.81, 3.78, 24.43], [2.69, 7.55, 24.6], [2.68, 5.63, 24.62], [2.5, 1.95, 24.54], [4.19, 3.63, 25.65], [4.17, 0.06, 25.67], [0.95, 1.3, 48.49], [3.64, 0.61, 47.85], [0.94, 4.03, 47.67], [0.96, 2.42, 47.21], [2.38, 6.62, 46.43], [4.9, 6.63, 46.41], [3.65, 4.39, 46.16], [4.92, 2.13, 46.21], [2.37, 2.14, 46.24], [0.97, 6.42, 45.51], [0.97, 4.88, 44.76], [3.65, 0.65, 44.49], [0.97, 0.08, 44.29], [3.64, 3.24, 43.93], [0.97, 2.67, 43.74], [3.65, 6.03, 43.42], [3.65, 4.48, 42.73], [5.01, 1.19, 42.09], [2.28, 1.19, 42.09], [0.97, 6.52, 41.91], [2.28, 4.29, 41.73], [5.01, 4.29, 41.73], [3.65, 1.0, 41.09], [3.64, 7.02, 40.38], [0.97, 2.78, 40.12], [3.65, 2.2, 39.87], [0.97, 5.39, 39.56], [3.65, 4.82, 39.31], [0.97, 0.58, 39.06], [0.97, 6.6, 38.34], [2.34, 3.31, 37.7], [4.95, 3.31, 37.7], [3.65, 1.08, 37.51], [4.95, 6.41, 37.34], [2.34, 6.41, 37.34], [0.97, 3.12, 36.7], [0.97, 1.58, 35.99], [3.65, 4.9, 35.73], [0.97, 4.33, 35.48], [3.64, 7.51, 35.16], [0.97, 6.94, 34.92], [3.65, 2.7, 34.67], [3.65, 1.16, 33.95], [5.01, 5.43, 33.3], [2.28, 5.44, 33.3], [0.97, 3.2, 33.12], [2.28, 0.97, 32.95], [5.01, 0.97, 32.95], [3.65, 5.24, 32.3], [3.59, 3.67, 31.66], [0.99, 7.02, 31.38], [3.63, 6.47, 31.08], [0.96, 2.02, 30.77], [3.64, 1.51, 30.56], [0.7, 4.83, 30.37], [0.91, 3.31, 29.62], [2.22, 7.36, 28.77], [4.92, 0.18, 28.58], [3.8, 5.31, 28.81], [4.92, 3.01, 28.66], [2.36, 3.25, 28.75], [0.91, 7.17, 27.7], [0.58, 5.55, 27.33], [3.38, 1.76, 27.17], [1.41, 0.31, 26.15]], "relaxed_positions_A": [[4.33, 3.74, 7.51], [4.32, 7.54, 7.56], [5.27, 5.64, 8.48], [5.29, 1.87, 8.51], [2.84, 3.74, 8.6], [2.82, 7.55, 8.63], [2.6, 5.64, 8.48], [2.48, 1.87, 8.42], [1.25, 7.49, 9.7], [3.93, 3.67, 10.03], [1.31, 3.79, 9.78], [3.87, 0.05, 10.1], [2.65, 1.88, 11.26], [2.65, 5.63, 11.22], [0.01, 7.54, 11.22], [5.34, 3.75, 11.22], [0.13, 1.86, 11.24], [5.26, 5.65, 11.2], [4.01, 3.67, 12.57], [1.43, 7.44, 12.46], [4.12, 0.06, 12.68], [1.33, 3.85, 12.56], [5.35, 5.65, 13.89], [5.35, 1.87, 13.89], [2.67, 3.76, 13.89], [2.67, 7.54, 13.89], [2.83, 5.65, 13.89], [2.52, 1.87, 13.89], [1.26, 7.43, 15.15], [4.09, 3.65, 15.15], [1.41, 3.87, 15.3], [3.94, 0.09, 15.3], [2.67, 1.88, 16.56], [2.67, 5.65, 16.56], [5.35, 7.54, 16.56], [5.35, 3.76, 16.56], [0.15, 1.88, 16.56], [5.2, 5.65, 16.56], [3.94, 3.66, 17.82], [1.41, 7.44, 17.82], [4.09, 0.1, 17.97], [1.26, 3.87, 17.97], [5.35, 5.66, 19.23], [5.35, 1.88, 19.23], [2.67, 3.77, 19.23], [2.67, 7.55, 19.23], [2.83, 5.66, 19.23], [2.52, 1.88, 19.23], [1.33, 7.47, 20.57], [4.13, 3.66, 20.45], [1.45, 3.86, 20.69], [4.0, 0.11, 20.58], [2.68, 1.87, 21.86], [2.65, 5.71, 21.95], [5.32, 7.52, 21.92], [0.0, 3.81, 21.91], [0.13, 1.88, 21.94], [5.23, 5.67, 21.86], [3.88, 3.72, 23.03], [1.25, 7.46, 23.36], [3.91, 0.07, 23.16], [1.2, 3.88, 23.46], [5.29, 5.68, 24.86], [0.02, 1.83, 24.46], [2.82, 3.79, 24.46], [2.7, 7.54, 24.62], [2.67, 5.63, 24.64], [2.52, 1.95, 24.57], [4.19, 3.65, 25.68], [4.16, 0.04, 25.71], [0.93, 1.29, 48.48], [3.62, 0.6, 47.84], [0.92, 4.02, 47.67], [0.94, 2.41, 47.21], [2.36, 6.61, 46.42], [4.88, 6.62, 46.41], [3.63, 4.38, 46.15], [4.9, 2.12, 46.21], [2.35, 2.13, 46.23], [0.95, 6.41, 45.5], [0.95, 4.87, 44.76], [3.62, 0.64, 44.49], [0.95, 0.07, 44.29], [3.62, 3.23, 43.93], [0.95, 2.66, 43.73], [3.62, 6.02, 43.41], [3.62, 4.47, 42.73], [4.99, 1.18, 42.08], [2.26, 1.18, 42.08], [0.95, 6.51, 41.9], [2.26, 4.28, 41.73], [4.99, 4.28, 41.73], [3.62, 0.99, 41.09], [3.62, 7.01, 40.38], [0.95, 2.77, 40.12], [3.62, 2.2, 39.87], [0.95, 5.38, 39.55], [3.62, 4.81, 39.31], [0.95, 0.57, 39.06], [0.95, 6.59, 38.34], [2.31, 3.3, 37.69], [4.93, 3.3, 37.69], [3.62, 1.07, 37.51], [4.93, 6.4, 37.34], [2.31, 6.4, 37.34], [0.95, 3.11, 36.69], [0.95, 1.57, 35.98], [3.62, 4.89, 35.72], [0.95, 4.32, 35.48], [3.62, 7.5, 35.16], [0.95, 6.93, 34.92], [3.62, 2.69, 34.66], [3.62, 1.16, 33.94], [4.99, 5.43, 33.3], [2.26, 5.43, 33.3], [0.95, 3.2, 33.12], [2.26, 0.97, 32.94], [4.99, 0.96, 32.94], [3.62, 5.23, 32.3], [3.56, 3.65, 31.68], [0.96, 7.01, 31.34], [3.61, 6.46, 31.07], [0.94, 2.01, 30.78], [3.61, 1.51, 30.54], [0.69, 4.81, 30.41], [0.88, 3.3, 29.64], [2.19, 7.38, 28.79], [4.89, 0.18, 28.61], [3.75, 5.31, 28.76], [4.87, 3.02, 28.69], [2.32, 3.25, 28.75], [0.88, 7.18, 27.72], [0.59, 5.56, 27.37], [3.35, 1.77, 27.17], [1.4, 0.31, 26.17]], "largest_force_eV_per_A": 0.056}, "notes_on_the_results": {"warnings": ["LaAlO₃'s bare levels, and so the dipole, are those of its partly filled plane, and may be far from a real surface's. So may the line-up, where the crystals hardly bond."]}, "run_times": ["structure search with the learned potential PET-MAD and D3 (135 atoms): 347 s on 16 vCPUs (AMD EPYC).", "r²SCAN+rVV10 potentials and edges of a bulk crystal in our DFT code, 2 runs (10 to 13 atoms): 9 to 11 s each on 16 vCPUs (AMD EPYC, Intel Xeon).", "HSE06 band edges of a bulk crystal in our DFT code, 2 runs (10 to 13 atoms): 6 to 22 s each on 16 vCPUs (AMD EPYC).", "r²SCAN+rVV10 relaxation of a slab in our DFT code, 7 runs (65 to 135 atoms): 44 to 413 s each on 16 vCPUs (Intel Xeon).", "r²SCAN+rVV10 single point of a slab in our DFT code, 7 runs (65 to 135 atoms): 40 to 261 s each on 16 vCPUs (AMD EPYC, Intel Xeon)."]}